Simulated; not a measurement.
{"formula": "Sc7Pt2Se2", "space_group": "Imm2", "property": "Bader charges", "method": {"name": "r²SCAN, with Bader's analysis of the density", "program": "our DFT code", "known_error": "In our tests on over 100 crystals, our DFT code's and VASP's mean charges of an element differed by 0.01 e in the median, and by about 0.3 e at most, in perchlorates, where our DFT code's match a calculation with all the electrons."}, "notes": ["Sites are numbered by element in the order of the structure's list, and are given only where an element's atoms differ by 0.05 e or more.", "A Bader charge is not an oxidation state: in a salt it's usually smaller, and in an alloy it also counts how the atoms share the space.", "Our own script averages the atoms' charges, and gives any maximum of the density on a bond between two like atoms of a non-metal or metalloid to those atoms.", "Electrons between the atoms, as in an electride, count as an atom's unless the density has a maximum there.", "The values leave out spin–orbit coupling."], "caution": "The crystal's structure or ground state is in some doubt; see the notes after the results.", "structure": {"cell": {"a": 3.695, "b": 14.064, "c": 8.759}, "sites": [["Sc", "2a", 0, 0, 0], ["Sc", "4d", 0, 0.122, 0.4076], ["Sc", "4d", 0, 0.3185, 0.6233], ["Sc", "4d", 0, 0.3638, 0.2563], ["Pt", "4d", 0, 0.2376, 0.9252], ["Se", "2a", 0, 0, 0.6559], ["Se", "2b", 0, 0.5, 0.7532]], "relaxed_in": "r²SCAN", "starting_structure": "a guess, made by putting other elements into another crystal's structure, and relaxing or resizing it with learned potentials"}, "values": {"mean_charges_e": {"Sc": 1.38, "Pt": -3.17, "Se": -1.67}, "charges_of_unlike_sites_e": {"Sc1": 1.05, "Sc2": 1.47, "Sc3": 1.42, "Sc4": 1.42, "Se1": -1.62, "Se2": -1.72}, "mean_basin_volumes_Å3": {"Sc": 13.3, "Pt": 37.3, "Se": 29.8}}, "ground_state": {"method": "r²SCAN", "program": "our DFT code", "energy_above_hull_meV_per_atom": 0, "magnetic_order": "ferromagnetic", "kind_of_order_is_decided_in_this_method": false}, "notes_on_the_results": {"notes": ["The remaining notes are on the crystal's structure and ground state.", "The magnetic order is undecided, since the lowest states are too close to rank with confidence. DFT often gives a metal weak moments that the real one lacks, so this one's may not be real."]}, "run_times": {"this_property": ["Our DFT code, r²SCAN single point with Bader charges (11 atoms, 432 k-points, spin-polarised): 64 s on 16 vCPUs (AMD EPYC)."]}}